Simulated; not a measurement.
{"property": "energy of slip along a plane", "host": "AlP", "host_structure": "zinc-blende", "slip": "slip by 1/2[1 -1 0] on (1 1 1), in the shuffle set", "series": ["The slip by 1/2[1 -1 0] on (1 1 1), in the shuffle set in zinc-blende crystals", "Slip in zinc-blende AlP"], "definition": "It's the generalised stacking-fault energy: the excess over the perfect crystal, for each unit of area, as the crystal above a plane slips on that below. Its highest value is the unstable fault energy, and isn't a dislocation's Peierls barrier. On the straight path the atoms and the cell relax only along the normal. Its second half mirrors its first. On the free path they also relax sideways, at right angles to the vector. No atom relaxes along the vector, and the plane keeps its smallest cell, so a lower route may exist.", "method": "r²SCAN, with plane waves and PAW, in a leaning periodic cell of 14 atoms with no vacuum, and one slip plane in its 22 Å. The learned potential PET-MAD mapped 143 shifts, up to 1.4 Å to either side of the straight path. Its lowest route gave the free path's starts. The plane waves faded out smoothly about a cutoff of 300 eV, with Gaussian smearing of 0.05 eV, and energies are taken to zero width. It was relaxed on 7×7×1 k-points, and its energy is on 12×12×1. The DFT code's search for lower electronic states ran on each final structure, and included magnetic ones. HSE06, PBEsol and LDA repeated the highest points as single points on r²SCAN's structures, at 300, 300 and 300 eV. The structures were scaled by 0.998 for PBEsol and 0.992 for LDA, which brings the pure host to that functional's own volume. HSE06 took the coarser mesh, and its energies add r²SCAN's change from that to the finer one. There is no spin–orbit coupling, and no vibration or temperature. Neighbours are listed out to 2.89 Å, or to 1.22 times the nearest one's distance if that is more.", "known_errors": "The energy of slip hasn't been checked against measurements. Cells half as long again moved six curves' tops by 0.3% on average. A search on a wider grid, with about four times the points, found no lower unbroken path for any of 20 curves drawn at random.", "geometry_r2SCAN": {"vector_in_the_printed_cells_ang": [1.937, -3.355, 0.0], "its_length_ang": 3.874, "gap_between_the_atomic_planes_ang": 2.372}, "straight_path": {"highest_energy_mJ_per_m2": {"r2SCAN": 1409, "HSE06": 1396, "PBEsol": 1163, "LDA": 1197}, "agreement": "The methods agree on the sign. They span 246, or 19% of their mean size.", "its_share_of_the_vector": 0.5, "steepest_slope_r2SCAN_GPa": 12.15, "curve_r2SCAN": {"share_of_the_vector": [0.071, 0.143, 0.214, 0.286, 0.357, 0.429, 0.5], "energy_mJ_per_m2": [44.7, 179, 402, 701, 1033, 1304, 1409], "restoring_stress_GPa": [3.24, 6.49, 9.57, 11.8, 11.61, 7.32, 0.0], "expansion_along_the_normal_ang": [0.0, -0.01, -0.02, -0.03, -0.03, -0.02, -0.02], "gap_on_the_mesh_eV": [1.9, 1.78, 1.64, 1.48, 1.33, 1.3, 1.39], "shortest_distance_across_the_plane_ang": ["Al–P 2.38", "Al–P 2.40", "Al–P 2.44", "Al–P 2.51", "Al–P 2.61", "Al–P 2.75", "Al–P 2.92"]}, "at_the_highest_point_r2SCAN": {"on_the_coarser_mesh_mJ_per_m2": 1419, "nearest_inequivalent_atoms": [{"element": "Al", "height_ang": -4.35, "neighbours_ang": "3 P at 2.372, 1 P at 2.382", "bader_charge_e": 2.2}, {"element": "P", "height_ang": -1.96, "neighbours_ang": "1 Al at 2.382, 3 Al at 2.399", "bader_charge_e": -2.16}, {"element": "Al", "height_ang": -1.1, "neighbours_ang": "3 P at 2.399, 2 P at 2.925", "bader_charge_e": 2.1}, {"element": "P", "height_ang": 1.1, "neighbours_ang": "3 Al at 2.400, 2 Al at 2.925", "bader_charge_e": -2.12}, {"element": "Al", "height_ang": 1.97, "neighbours_ang": "1 P at 2.370, 3 P at 2.400", "bader_charge_e": 2.18}, {"element": "P", "height_ang": 4.34, "neighbours_ang": "4 Al at 2.371", "bader_charge_e": -2.21}], "cell_ang": [[3.874, 0.0, 0.0], [1.937, 3.355, 0.0], [-0.968, -0.559, 22.124]], "atoms_ang": ["P 0.000 0.000 1.195", "Al 1.937 1.118 1.985", "P 1.937 1.118 4.358", "Al 3.874 2.236 5.147", "P 3.874 2.236 7.529", "Al 0.000 0.000 8.396", "P 2.905 1.677 10.588", "Al 4.842 2.796 11.460", "P 4.842 2.796 13.830", "Al 0.968 0.559 14.618", "P 0.968 0.559 16.991", "Al 2.905 1.677 17.782", "P 2.905 1.677 20.155", "Al 4.842 2.796 20.946"]}}, "free_path": {"highest_energy_mJ_per_m2": {"r2SCAN": 1277, "HSE06": 1260, "PBEsol": 1027, "LDA": 1058}, "agreement": "The methods agree on the sign. They span 250, or 22% of their mean size.", "its_share_of_the_vector": 0.5, "curve_r2SCAN": {"share_of_the_vector": [0.071, 0.143, 0.214, 0.286, 0.357, 0.429, 0.5, 0.571, 0.643, 0.714, 0.786, 0.857, 0.929], "energy_mJ_per_m2": [44.6, 177, 392, 669, 962, 1191, 1277, 1191, 962, 669, 392, 177, 44.6], "restoring_stress_GPa": [3.22, 6.33, 9.07, 10.71, 10.01, 6.02, 0.0, -6.02, -10.01, -10.71, -9.07, -6.33, -3.22], "expansion_along_the_normal_ang": [0.0, -0.01, -0.03, -0.05, -0.08, -0.1, -0.1, -0.1, -0.08, -0.05, -0.03, -0.01, 0.0], "move_to_the_side_ang": [-0.01, -0.06, -0.13, -0.25, -0.37, -0.48, -0.51, -0.48, -0.37, -0.25, -0.13, -0.06, -0.01], "gap_on_the_mesh_eV": [1.9, 1.78, 1.63, 1.46, 1.34, 1.33, 1.44, 1.33, 1.34, 1.46, 1.63, 1.78, 1.9], "shortest_distance_across_the_plane_ang": ["Al–P 2.38", "Al–P 2.40", "Al–P 2.44", "Al–P 2.50", "Al–P 2.59", "Al–P 2.72", "Al–P 2.90", "Al–P 2.72", "Al–P 2.59", "Al–P 2.50", "Al–P 2.44", "Al–P 2.40", "Al–P 2.38"]}, "at_the_highest_point_r2SCAN": {"on_the_coarser_mesh_mJ_per_m2": 1286, "nearest_inequivalent_atoms": [{"element": "Al", "height_ang": -4.29, "neighbours_ang": "3 P at 2.372, 1 P at 2.378", "bader_charge_e": 2.2}, {"element": "P", "height_ang": -1.92, "neighbours_ang": "1 Al at 2.353, 1 Al at 2.378, 2 Al at 2.414", "bader_charge_e": -2.17}, {"element": "Al", "height_ang": -1.06, "neighbours_ang": "1 P at 2.353, 2 P at 2.414", "bader_charge_e": 2.12}, {"element": "P", "height_ang": 1.06, "neighbours_ang": "1 Al at 2.373, 2 Al at 2.419", "bader_charge_e": -2.13}, {"element": "Al", "height_ang": 1.94, "neighbours_ang": "1 P at 2.368, 1 P at 2.373, 2 P at 2.419", "bader_charge_e": 2.19}, {"element": "P", "height_ang": 4.31, "neighbours_ang": "4 Al at 2.371", "bader_charge_e": -2.21}], "cell_ang": [[3.874, 0.0, 0.0], [1.937, 3.355, 0.0], [-1.407, -0.812, 22.042]], "atoms_ang": ["P 0.137 0.079 1.240", "Al 2.074 1.197 2.031", "P 2.087 1.205 4.403", "Al 4.026 2.324 5.194", "P 3.906 2.255 7.568", "Al -0.006 -0.003 8.422", "P 2.579 1.489 10.546", "Al 4.488 2.591 11.426", "P 4.536 2.619 13.794", "Al 0.662 0.382 14.583", "P 0.662 0.382 16.955", "Al 2.599 1.501 17.747", "P 2.601 1.502 20.118", "Al 4.538 2.620 20.910"]}}, "perfect_crystal_r2SCAN": {"space_group": "F-43m (216)", "unstrained_cell_to_which_the_indices_refer": {"a_ang": 5.478, "b_ang": 5.478, "c_ang": 5.478, "alpha": 90.0, "beta": 90.0, "gamma": 90.0}, "bulk_modulus_at_fixed_shape_and_sites_GPa": 90, "unstrained_gap_eV": 1.92, "atoms": [{"element": "P", "neighbours_ang": "4 Al at 2.372", "bader_charge_e": -2.21}, {"element": "Al", "neighbours_ang": "4 P at 2.372", "bader_charge_e": 2.21}]}, "run_times": ["r²SCAN relaxation of the perfect crystal, in the DFT code (2 atoms): 7 s on 8 vCPUs (AMD EPYC).", "a search of paths of slip on the learned potential PET-MAD (8 atoms): 19 s on 16 vCPUs (AMD EPYC).", "r²SCAN single points of the perfect crystal, in the DFT code (14 atoms): 16 s on 8 vCPUs (AMD EPYC).", "r²SCAN relaxations and single points along a slip, in the DFT code, 3 runs (14 atoms): 18 to 389 s each on 16 vCPUs (Intel Xeon, Intel Xeon 6975P-C).", "HSE06 single points on r²SCAN's structures, in the DFT code (14 atoms): 48 s on 16 vCPUs (AMD EPYC).", "PBEsol search for the perfect crystal's volume, in the DFT code (2 atoms): 6 s on 8 vCPUs (Intel Xeon).", "PBEsol single points on r²SCAN's structures, in the DFT code (14 atoms): 32 s on 16 vCPUs (Intel Xeon).", "LDA search for the perfect crystal's volume, in the DFT code (2 atoms): 8 s on 8 vCPUs (Intel Xeon).", "LDA single points on r²SCAN's structures, in the DFT code (14 atoms): 36 s on 16 vCPUs (AMD EPYC)."]}